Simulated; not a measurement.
{"material": "P6₃/mmc V₂AlC(0001) on Pnma CuSbS₂(001)", "family": "metals on semiconductors and insulators", "design": {"substrate": "CuSbS2", "film": "V2AlC", "fit": 1}, "method": "One abrupt interface between two stoichiometric slabs in vacuum, at 0 K, with the film strained to the substrate. Indices are on the axes of each space group's standard setting. Each crystal was relaxed beforehand in r²SCAN+rVV10 in VASP. The learned potential PET-MAD ranked its faces and endings, and with D3 chose the arrangement, and but for magnetic metals and some other magnets set the film's thinning and inner displacements and each slab's far face, which DFT holds as they are. r²SCAN+rVV10 in our DFT code (PAW, 480 eV, dipole correction) relaxed up to 6 Å on each side of the interface, and the same atoms of each slab alone, for up to three pairs of endings. The values are those of the pair with the highest work of separation less the cost of its two cuts, which is the potential's less what the bare slabs gain in DFT. Band edges are those of the unstrained bulk crystals in HSE06, plus any spin–orbit shift from r²SCAN in VASP, lined up by the atoms' potentials in each slab's middle, and followed to the interface along any field there.", "check_against_measurements": {"summary": "The barriers were compared with published measurements on 249 pairs, whatever face was measured and with a pair's two barriers related by its measured gap, and were 0.45 eV off for electrons and 0.53 for holes (root mean square), with the largest misses on wide gaps. Their differences between two substrates under one metal beat predicting none, though for electrons only narrowly without the gaps of over 5 eV, but those between two metals on one substrate didn't: they were 0.44 eV off against 0.38, though 70% of those measured at 0.2 eV or more had the right sign. The works were compared with those of 62 pairs, mostly from liquid drops on ceramics or glass and then raised by 28% (the median by which the solid metals' calculated surface energies exceed their liquids' measured surface tensions), and were 0.76 J/m² too high on average, most of all on nitrides, SiC and diamond, and their differences were worse than predicting none (1.04 against 0.54 J/m²). The dipole is unchecked. Where two metals' barriers were calculated to differ by 0.65 eV or more, the measured difference was typically a third of that, so a ranking of metals is the calculation's, and may not hold in real contacts. The 25 electron barriers that were calculated at 0.6 eV or less, with 1.5 eV or more for holes, were 0.5 eV too low on average. About a fifth of the library was added after this comparison: most of its magnets, ordered alloys and semimetals, every crystal of over 24 atoms, and those with Pr, Nd or a noble gas. Eleven electron barriers with those metals, seven of them Cr's, were then 0.77 eV off, or 0.43 without Cr on BN, which was 2.2 eV too low. Three more were stopped unfinished.", "properties": {"electron barrier": {"bar": "missed, with an error in a change of substrate of 0.63 eV, against a bar of 0.40 and 1.31 for predicting no change", "least_change_taken_as_resolved": "0.65 eV"}, "hole barrier": {"bar": "missed, with an error in a change of substrate of 0.80 eV, against a bar of 0.40 and 1.71 for predicting no change", "least_change_taken_as_resolved": "0.8 eV"}}, "failed": {"a barrier's change between two metals on one substrate": "an error of 0.44 eV, against a bar of 0.40 and 0.38 for predicting no change", "work of separation": "an error in a change of 1.04 J/m², against a bar of 0.45 and 0.54 for predicting no change"}}, "known_limit": "Against measurements of liquid metals on crystals with a gap, this method's works of separation did worse than predicting no change. They are those of ideal, clean faces, and can be many times the measured ones, above all on diamond, SiC and nitrides.", "warnings": ["Nothing tests how far the two crystals would react in time, or whether this interface could be grown. Other faces, endings or oxygen contents can give very different values."], "caution": "Some of these results are doubtful; see the notes after them.", "substrate": {"formula": "CuSbS2", "space_group": "Pnma", "lattice_lengths_A": [6.042, 3.769, 14.415], "face": "(001)", "cells_in_the_ending": 1, "outer_planes_before_relaxing": "CuS, S at 1.2 Å, Sb at 1.7 Å", "on_the_relaxed_bare_face": "each element's outermost atom lies at a depth of 0.0 Å for S, 0.6 Å for Cu and 1.6 Å for Sb", "hse06_gap_eV": 1.64, "r2scan_rvv10_gap_without_spin_orbit_coupling_eV": 1.0, "spin_orbit_coupling_included": true, "bare_ionisation_energy_eV": 5.86, "bare_electron_affinity_eV": 4.22}, "film": {"formula": "V2AlC", "space_group": "P6_3/mmc", "lattice_lengths_A": [2.88, 2.88, 13.097], "face": "(0001)", "cells_in_the_ending": 1, "outer_planes_before_relaxing": "V, C at 1.1 Å, V at 2.3 Å", "on_the_relaxed_bare_face": "each element's outermost atom lies at a depth of 0.0 Å for V, 1.0 Å for C and 4.3 Å for Al", "note": "The lattice lengths are the unstrained crystal's, and the bare levels the strained film's.", "bare_work_function_eV": 4.79}, "fit": "12 cells of V₂AlC(0001) on 4 of CuSbS₂(001), with [11-20] along [100], in 91.1 Å² and 224 atoms; the film is strained by +4.9% and +0.8% in the plane and −1.8% along its normal", "values": {"electron_barrier_eV": 0.55, "hole_barrier_eV": 1.09, "work_of_separation_J_per_m2": 3.42, "shortest_distance_across_A": 2.25, "interface_dipole_eV": 0.02}, "standard_errors": {}, "definitions": {"electron_barrier_eV": "The substrate's conduction edge less the Fermi level.", "hole_barrier_eV": "The Fermi level less the substrate's valence edge.", "work_of_separation_J_per_m2": "The energy to part the interface into two relaxed slabs, with the film still strained.", "shortest_distance_across_A": "The shortest distance between an atom of the substrate and one of the film.", "interface_dipole_eV": "How far joining raises the film's levels against the substrate's, from where a common vacuum level puts them."}, "search": ["the learned potential PET-MAD, with D3's dispersion, relaxed 32 placings of 4 pairs of endings, and has a work of separation of 3.83 J/m² for this one", "CuSbS₂ ends, before relaxing and in one cell of its face, in CuS, S at 1.2 Å, Sb at 1.7 Å", "V₂AlC ends, before relaxing and in one cell of its face, in V, C at 1.1 Å, V at 2.3 Å"], "other_endings": ["in the same DFT with CuSbS₂ ending in Sb, S at 0.5 Å, CuS at 1.6 Å, which ranks 0.48 J/m² behind: electron barrier 0.92 eV, hole barrier 0.72 eV, dipole +0.41 eV and work of separation 2.93 J/m², with a bare ionisation energy of 5.10 eV for CuSbS₂ and V–S nearest across (its joined cell's furthest atom, of Sb, moved 2.00 Å; less sure, for a rearranged joined cell and the start of a reaction or of mixing)"], "bonding": "shortest distance across 2.25 Å (V–S, the film's atom first); contacts within 1.17 times their covalent radii and 0.7 Å of both atoms' shortest: V–S 19.8 per nm² at 2.25–2.59 Å, V–Cu 13.2 per nm² at 2.52–2.85 Å, V–Sb 3.3 per nm² at 2.77–2.82 Å", "structure": {"cell_A": [[0.0, 6.042, 0.0], [-15.075, 0.0, 0.0], [0.0, 0.0, 53.76]], "symbols": "S Cu S Sb Sb S Cu S S Cu S Sb Sb S Cu S S Cu S Sb Sb S Cu S S Cu S Sb Sb S Cu S S Cu S Sb Sb S Cu S S Cu S Sb Sb S Cu S S Cu S Sb Sb S Cu S S Cu S Sb Sb S Cu S S Cu S Sb Sb S Cu S S Cu S Sb Sb S Cu S S Cu S Sb Sb S Cu S S Cu S Sb Sb S Cu S S Cu S Sb Sb S Cu S S Cu S Sb Sb S Cu S S Cu S Sb Sb S Cu S S Cu S Sb Sb S Cu S Al V C V Al V C V Al V C V Al V C V Al V C V Al V C V Al V C V Al V C V Al V C V Al V C V Al V C V Al V C V Al V C V Al V C V Al V C V Al V C V Al V C V Al V C V Al V C V Al V C V Al V C V Al V C V Al V C V Al V C V", "substrate_atoms": 128, "positions_from_the_learned_potential_A": [[-10.37, 2.34, 6.84], [-10.36, 4.45, 7.5], [-8.48, 5.47, 7.93], [-8.48, 1.81, 8.48], [-10.37, 4.44, 10.46], [-10.36, 0.79, 10.92], [-8.48, 1.51, 11.99], [-8.48, 3.78, 12.07], [-8.48, 0.76, 14.14], [-8.48, 4.53, 14.23], [-10.36, 3.77, 15.31], [-10.36, 1.37, 15.8], [-8.48, 4.67, 17.63], [-8.48, 2.27, 18.11], [-10.36, 1.52, 19.2], [-10.36, 5.28, 19.28], [-10.36, 2.26, 21.35], [-10.36, 4.54, 21.44], [-8.48, 5.29, 22.52], [-8.48, 1.65, 23.0], [-10.36, 4.39, 24.84], [-10.36, 0.75, 25.32], [-8.48, 1.51, 26.4], [-8.48, 3.78, 26.49], [-8.48, 0.76, 28.56], [-8.48, 4.53, 28.64], [-10.4, 3.75, 29.65], [-10.39, 1.25, 30.34], [-7.04, 4.56, 31.88], [-8.44, 2.51, 32.25], [-9.95, 3.22, 34.04], [-10.11, 0.62, 34.52], [-6.6, 2.34, 6.84], [-6.59, 4.45, 7.5], [-4.71, 5.47, 7.93], [-4.71, 1.81, 8.48], [-6.6, 4.44, 10.46], [-6.6, 0.79, 10.92], [-4.71, 1.51, 11.99], [-4.71, 3.78, 12.07], [-4.71, 0.76, 14.14], [-4.71, 4.53, 14.23], [-6.6, 3.77, 15.31], [-6.6, 1.37, 15.8], [-4.71, 4.67, 17.63], [-4.71, 2.27, 18.11], [-6.6, 1.52, 19.2], [-6.6, 5.28, 19.28], [-6.6, 2.26, 21.35], [-6.6, 4.54, 21.44], [-4.71, 5.29, 22.52], [-4.71, 1.65, 23.0], [-6.6, 4.39, 24.84], [-6.6, 0.75, 25.32], [-4.71, 1.51, 26.4], [-4.71, 3.78, 26.49], [-4.71, 0.76, 28.56], [-4.71, 4.53, 28.64], [-6.58, 3.69, 29.5], [-6.61, 1.27, 30.13], [-4.72, 3.5, 33.78], [-5.03, 0.54, 34.43], [-7.55, 1.94, 34.2], [-7.61, 4.98, 34.54], [-2.83, 2.34, 6.84], [-2.82, 4.45, 7.5], [-0.94, 5.47, 7.93], [-0.94, 1.81, 8.48], [-2.83, 4.44, 10.46], [-2.83, 0.79, 10.92], [-0.94, 1.51, 11.99], [-0.94, 3.78, 12.07], [-0.94, 0.76, 14.14], [-0.94, 4.53, 14.23], [-2.83, 3.77, 15.31], [-2.83, 1.37, 15.8], [-0.94, 4.67, 17.63], [-0.94, 2.27, 18.11], [-2.83, 1.52, 19.2], [-2.83, 5.28, 19.28], [-2.83, 2.26, 21.35], [-2.83, 4.54, 21.44], [-0.94, 5.29, 22.52], [-0.94, 1.65, 23.0], [-2.83, 4.39, 24.84], [-2.83, 0.75, 25.32], [-0.94, 1.51, 26.4], [-0.94, 3.78, 26.49], [-0.94, 0.76, 28.56], [-0.94, 4.53, 28.64], [-2.82, 3.84, 29.79], [-2.78, 1.48, 30.15], [-14.11, 4.76, 31.76], [-0.54, 1.99, 34.33], [-2.75, 1.84, 34.1], [-2.22, 5.03, 34.43], [-14.13, 2.34, 6.84], [-14.13, 4.45, 7.5], [-12.25, 5.47, 7.93], [-12.25, 1.81, 8.48], [-14.14, 4.44, 10.46], [-14.13, 0.79, 10.92], [-12.25, 1.51, 11.99], [-12.25, 3.78, 12.07], [-12.25, 0.76, 14.14], [-12.25, 4.53, 14.23], [-14.13, 3.77, 15.31], [-14.13, 1.37, 15.8], [-12.25, 4.67, 17.63], [-12.25, 2.27, 18.11], [-14.13, 1.52, 19.2], [-14.13, 5.28, 19.28], [-14.13, 2.26, 21.35], [-14.13, 4.54, 21.44], [-12.25, 5.29, 22.52], [-12.25, 1.65, 23.0], [-14.13, 4.39, 24.84], [-14.13, 0.75, 25.32], [-12.25, 1.51, 26.4], [-12.25, 3.78, 26.49], [-12.25, 0.76, 28.56], [-12.25, 4.53, 28.64], [-14.14, 3.81, 29.48], [-14.13, 1.3, 30.25], [-11.2, 4.58, 31.97], [-12.26, 2.17, 32.05], [-12.51, 1.91, 34.23], [-12.76, 5.0, 34.54], [-2.51, 1.98, 46.92], [-1.69, 0.47, 44.74], [-0.86, 1.98, 43.65], [-2.54, 1.98, 42.56], [-1.71, 0.47, 40.43], [-2.54, 1.99, 38.28], [-0.86, 1.99, 37.3], [-1.62, 0.48, 36.12], [-5.02, 3.5, 46.92], [-4.2, 1.98, 44.74], [-3.37, 3.49, 43.65], [-5.05, 3.49, 42.56], [-4.23, 1.98, 40.43], [-5.02, 3.51, 38.25], [-3.33, 3.49, 37.16], [-4.24, 1.96, 36.15], [-2.51, 5.01, 46.92], [-1.69, 3.49, 44.74], [-0.86, 5.0, 43.65], [-2.54, 5.0, 42.56], [-1.71, 3.49, 40.43], [-2.56, 5.0, 38.29], [-0.87, 5.0, 37.24], [-1.64, 3.48, 36.09], [-5.02, 0.47, 46.92], [-4.2, 5.0, 44.74], [-3.37, 0.47, 43.65], [-5.05, 0.47, 42.56], [-4.23, 5.0, 40.43], [-5.03, 0.45, 38.27], [-3.33, 0.47, 37.18], [-4.12, 5.03, 36.02], [-7.53, 1.98, 46.92], [-6.71, 0.47, 44.74], [-5.88, 1.98, 43.65], [-7.56, 1.98, 42.56], [-6.74, 0.47, 40.43], [-7.54, 1.98, 38.27], [-5.88, 1.99, 37.21], [-6.68, 0.44, 36.1], [-10.05, 3.5, 46.92], [-9.23, 1.98, 44.74], [-8.4, 3.49, 43.65], [-10.08, 3.49, 42.56], [-9.25, 1.98, 40.43], [-10.07, 3.51, 38.28], [-8.39, 3.5, 37.21], [-9.27, 1.95, 36.2], [-7.53, 5.01, 46.92], [-6.71, 3.49, 44.74], [-5.88, 5.0, 43.65], [-7.56, 5.0, 42.56], [-6.74, 3.49, 40.43], [-7.56, 5.0, 38.28], [-5.85, 5.0, 37.17], [-6.72, 3.52, 36.11], [-10.05, 0.47, 46.92], [-9.23, 5.0, 44.74], [-8.4, 0.47, 43.65], [-10.08, 0.47, 42.56], [-9.25, 5.0, 40.43], [-10.09, 0.46, 38.3], [-8.4, 0.47, 37.22], [-9.25, 5.03, 36.11], [-12.56, 1.98, 46.92], [-11.74, 0.47, 44.74], [-10.91, 1.98, 43.65], [-12.59, 1.98, 42.56], [-11.76, 0.47, 40.43], [-12.58, 1.98, 38.31], [-10.93, 1.99, 37.24], [-11.76, 0.45, 36.14], [-15.07, 3.5, 46.92], [-14.25, 1.98, 44.74], [-13.42, 3.49, 43.65], [-0.03, 3.49, 42.56], [-14.28, 1.98, 40.43], [-0.04, 3.5, 38.33], [-13.43, 3.49, 37.24], [-14.3, 1.97, 36.2], [-12.56, 5.01, 46.92], [-11.74, 3.49, 44.74], [-10.91, 5.0, 43.65], [-12.59, 5.0, 42.56], [-11.76, 3.49, 40.43], [-12.59, 5.01, 38.34], [-10.93, 5.0, 37.23], [-11.78, 3.52, 36.13], [-15.07, 0.47, 46.92], [-14.25, 5.0, 44.74], [-13.42, 0.47, 43.65], [-0.03, 0.47, 42.56], [-14.28, 5.0, 40.43], [-0.05, 0.47, 38.34], [-13.45, 0.47, 37.26], [-14.22, 5.01, 36.23]], "relaxed_positions_A": [[-10.37, 2.34, 6.84], [-10.36, 4.45, 7.5], [-8.48, 5.47, 7.93], [-8.48, 1.81, 8.48], [-10.37, 4.44, 10.46], [-10.36, 0.79, 10.92], [-8.48, 1.51, 11.99], [-8.48, 3.78, 12.07], [-8.48, 0.76, 14.14], [-8.48, 4.53, 14.23], [-10.36, 3.77, 15.31], [-10.36, 1.37, 15.8], [-8.48, 4.67, 17.63], [-8.48, 2.27, 18.11], [-10.36, 1.52, 19.2], [-10.36, 5.28, 19.28], [-10.36, 2.26, 21.35], [-10.36, 4.54, 21.44], [-8.48, 5.29, 22.52], [-8.48, 1.65, 23.0], [-10.36, 4.39, 24.84], [-10.36, 0.75, 25.32], [-8.48, 1.51, 26.4], [-8.48, 3.78, 26.49], [-8.48, 0.76, 28.56], [-8.48, 4.53, 28.64], [-10.37, 3.89, 29.68], [-10.4, 1.41, 30.35], [-7.27, 4.72, 31.86], [-8.3, 2.39, 32.23], [-9.88, 3.12, 34.06], [-10.11, 0.53, 34.55], [-6.6, 2.34, 6.84], [-6.59, 4.45, 7.5], [-4.71, 5.47, 7.93], [-4.71, 1.81, 8.48], [-6.6, 4.44, 10.46], [-6.6, 0.79, 10.92], [-4.71, 1.51, 11.99], [-4.71, 3.78, 12.07], [-4.71, 0.76, 14.14], [-4.71, 4.53, 14.23], [-6.6, 3.77, 15.31], [-6.6, 1.37, 15.8], [-4.71, 4.67, 17.63], [-4.71, 2.27, 18.11], [-6.6, 1.52, 19.2], [-6.6, 5.28, 19.28], [-6.6, 2.26, 21.35], [-6.6, 4.54, 21.44], [-4.71, 5.29, 22.52], [-4.71, 1.65, 23.0], [-6.6, 4.39, 24.84], [-6.6, 0.75, 25.32], [-4.71, 1.51, 26.4], [-4.71, 3.78, 26.49], [-4.71, 0.76, 28.56], [-4.71, 4.53, 28.64], [-6.59, 3.74, 29.53], [-6.63, 1.32, 30.17], [-4.92, 3.24, 33.97], [-4.96, 0.34, 34.52], [-7.45, 1.89, 34.22], [-7.6, 4.87, 34.58], [-2.83, 2.34, 6.84], [-2.82, 4.45, 7.5], [-0.94, 5.47, 7.93], [-0.94, 1.81, 8.48], [-2.83, 4.44, 10.46], [-2.83, 0.79, 10.92], [-0.94, 1.51, 11.99], [-0.94, 3.78, 12.07], [-0.94, 0.76, 14.14], [-0.94, 4.53, 14.23], [-2.83, 3.77, 15.31], [-2.83, 1.37, 15.8], [-0.94, 4.67, 17.63], [-0.94, 2.27, 18.11], [-2.83, 1.52, 19.2], [-2.83, 5.28, 19.28], [-2.83, 2.26, 21.35], [-2.83, 4.54, 21.44], [-0.94, 5.29, 22.52], [-0.94, 1.65, 23.0], [-2.83, 4.39, 24.84], [-2.83, 0.75, 25.32], [-0.94, 1.51, 26.4], [-0.94, 3.78, 26.49], [-0.94, 0.76, 28.56], [-0.94, 4.53, 28.64], [-2.83, 3.83, 29.75], [-2.81, 1.48, 30.12], [-13.64, 4.57, 31.91], [-0.49, 1.8, 34.4], [-2.69, 1.89, 34.2], [-2.18, 4.88, 34.54], [-14.13, 2.34, 6.84], [-14.13, 4.45, 7.5], [-12.25, 5.47, 7.93], [-12.25, 1.81, 8.48], [-14.14, 4.44, 10.46], [-14.13, 0.79, 10.92], [-12.25, 1.51, 11.99], [-12.25, 3.78, 12.07], [-12.25, 0.76, 14.14], [-12.25, 4.53, 14.23], [-14.13, 3.77, 15.31], [-14.13, 1.37, 15.8], [-12.25, 4.67, 17.63], [-12.25, 2.27, 18.11], [-14.13, 1.52, 19.2], [-14.13, 5.28, 19.28], [-14.13, 2.26, 21.35], [-14.13, 4.54, 21.44], [-12.25, 5.29, 22.52], [-12.25, 1.65, 23.0], [-14.13, 4.39, 24.84], [-14.13, 0.75, 25.32], [-12.25, 1.51, 26.4], [-12.25, 3.78, 26.49], [-12.25, 0.76, 28.56], [-12.25, 4.53, 28.64], [-14.14, 3.71, 29.56], [-14.09, 1.23, 30.26], [-10.4, 4.89, 32.02], [-12.41, 2.31, 32.1], [-12.34, 1.81, 34.24], [-12.71, 4.82, 34.6], [-2.48, 1.85, 46.99], [-1.67, 0.34, 44.82], [-0.83, 1.85, 43.73], [-2.51, 1.85, 42.63], [-1.69, 0.34, 40.5], [-2.5, 1.85, 38.37], [-0.8, 1.85, 37.38], [-1.61, 0.36, 36.19], [-5.0, 3.36, 46.99], [-4.18, 1.85, 44.82], [-3.35, 3.36, 43.73], [-5.03, 3.36, 42.63], [-4.2, 1.85, 40.5], [-4.99, 3.38, 38.32], [-3.3, 3.34, 37.24], [-4.2, 1.8, 36.22], [-2.48, 4.88, 46.99], [-1.67, 3.36, 44.82], [-0.83, 4.87, 43.73], [-2.51, 4.87, 42.63], [-1.69, 3.36, 40.5], [-2.51, 4.86, 38.35], [-0.82, 4.87, 37.31], [-1.59, 3.33, 36.17], [-5.0, 0.34, 46.99], [-4.18, 4.87, 44.82], [-3.35, 0.34, 43.73], [-5.03, 0.34, 42.63], [-4.2, 4.87, 40.5], [-5.0, 0.31, 38.35], [-3.31, 0.32, 37.27], [-4.09, 4.88, 36.09], [-7.51, 1.85, 46.99], [-6.69, 0.34, 44.82], [-5.86, 1.85, 43.73], [-7.54, 1.85, 42.63], [-6.72, 0.34, 40.5], [-7.51, 1.84, 38.33], [-5.84, 1.86, 37.27], [-6.63, 0.3, 36.16], [-10.02, 3.36, 46.99], [-9.2, 1.85, 44.82], [-8.37, 3.36, 43.73], [-10.05, 3.36, 42.63], [-9.23, 1.85, 40.5], [-10.03, 3.38, 38.36], [-8.36, 3.37, 37.28], [-9.23, 1.84, 36.24], [-7.51, 4.88, 46.99], [-6.69, 3.36, 44.82], [-5.86, 4.87, 43.73], [-7.54, 4.87, 42.63], [-6.72, 3.36, 40.5], [-7.53, 4.88, 38.36], [-5.82, 4.86, 37.25], [-6.7, 3.4, 36.16], [-10.02, 0.34, 46.99], [-9.2, 4.87, 44.82], [-8.37, 0.34, 43.73], [-10.05, 0.34, 42.63], [-9.23, 4.87, 40.5], [-10.05, 0.33, 38.38], [-8.36, 0.34, 37.28], [-9.19, 4.91, 36.17], [-12.53, 1.85, 46.99], [-11.72, 0.34, 44.82], [-10.88, 1.85, 43.73], [-12.56, 1.85, 42.63], [-11.74, 0.34, 40.5], [-12.54, 1.85, 38.37], [-10.88, 1.86, 37.3], [-11.72, 0.32, 36.21], [-15.05, 3.36, 46.99], [-14.23, 1.85, 44.82], [-13.4, 3.36, 43.73], [-0.0, 3.36, 42.63], [-14.25, 1.85, 40.5], [0.0, 3.37, 38.4], [-13.39, 3.36, 37.31], [-14.24, 1.84, 36.25], [-12.53, 4.88, 46.99], [-11.72, 3.36, 44.82], [-10.88, 4.87, 43.73], [-12.56, 4.87, 42.63], [-11.74, 3.36, 40.5], [-12.55, 4.88, 38.41], [-10.88, 4.88, 37.31], [-11.72, 3.4, 36.22], [-15.05, 0.34, 46.99], [-14.23, 4.87, 44.82], [-13.4, 0.34, 43.73], [-0.0, 0.34, 42.63], [-14.25, 4.87, 40.5], [-0.01, 0.33, 38.4], [-13.41, 0.33, 37.32], [-14.19, 4.86, 36.31]], "largest_force_eV_per_A": 0.055}, "notes_on_the_results": {"warnings": ["The joined cell has rearranged, moving an atom of S in CuSbS₂ by 2.8 Å, and another search could end elsewhere.", "The crystals have begun to react or mix, and the values include that. These atoms have lost at least half of their shortest bonds to their own crystal, and are bonded to the other: 1 Cu of CuSbS₂ (from S to V), 1 S of CuSbS₂ (from Cu to V) and 2 S of CuSbS₂ (from Sb to V)."]}, "run_times": ["structure search with the learned potential PET-MAD and D3 (224 atoms): 366 s on 16 vCPUs (AMD EPYC).", "r²SCAN+rVV10 potentials and edges of a bulk crystal in our DFT code (16 atoms): 7 s on 16 vCPUs (AMD EPYC).", "HSE06 band edges of a bulk crystal in our DFT code (16 atoms): 11 s on 16 vCPUs (AMD EPYC).", "r²SCAN+rVV10 relaxation of a slab in our DFT code, 6 runs (96 to 224 atoms): 105 to 4,411 s each on 16 vCPUs (Intel Xeon).", "r²SCAN+rVV10 single point of a slab in our DFT code, 2 runs (224 atoms): 298 to 656 s each on 60 vCPUs (AMD EPYC).", "r²SCAN+rVV10 single point of a slab in our DFT code, 3 runs (96 to 128 atoms): 85 to 324 s each on 16 vCPUs (Intel Xeon)."]}